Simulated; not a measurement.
{"material": "amorphous Si₈₇Sc₁₃ oxynitride with 23% N", "family": "silicate, aluminate and oxynitride glasses", "design": {"Al": 0, "Mg": 0, "Sr": 0, "La": 0, "Y": 0, "Sc": 13, "Ta": 0, "Ti": 0, "nitrogen": 23}, "nominal_atomic_percent": {"Si": 31.8, "Sc": 4.75, "O": 48.85, "N": 14.59}, "method": "One small cell of this glass, which a learned potential quenched from the melt. r²SCAN in the DFT code relaxed the atoms without spin, in a cell whose volume the potential had set, and HSE06 was run on the result. A gap lies between a cell's highest filled and lowest empty levels at Γ, so tail and defect states count. The formation energy is from the elements' crystals and O₂ and N₂ molecules, with no correction. The quench is many orders of magnitude faster than any real melt's, and the glass has no hydrogen or pores, so a deposited film may be denser or lighter. This composition may crystallise, unmix or lose nitrogen when it is really melted.", "check_against_measurements": "None of these values has been checked against measurements.", "atoms_in_the_cell": {"N": 12, "O": 40, "Sc": 4, "Si": 26}, "shows_crystalline_order": false, "formation_energy_ev_per_atom": -2.48, "r2scan_gap_ev": 3.121, "hse06_gap_ev": 4.38, "relaxation": {"converged": true, "steps": 8, "energy_change_ev": -0.141, "largest_force_left_ev_per_angstrom": 0.033}, "structure_from_the_learned_potential": {"cubic_cell_side_angstrom": 10.283, "positions_angstrom": {"N": [[2.339, 1.433, 3.782], [9.422, 3.703, 7.032], [5.262, 1.223, 3.848], [7.046, 5.136, 2.135], [5.768, 4.562, 10.049], [1.35, 1.082, 9.212], [9.835, 2.486, 2.923], [5.11, 6.872, 8.529], [4.243, 0.212, 5.825], [0.8, 5.956, 6.457], [3.212, 9.217, 8.288], [2.239, 3.94, 7.847]], "O": [[7.347, 5.332, 8.037], [7.168, 7.505, 6.427], [3.741, 2.919, 5.512], [0.634, 9.077, 9.769], [9.603, 1.068, 5.67], [4.972, 2.731, 1.668], [10.219, 5.47, 8.835], [3.763, 8.22, 0.316], [8.879, 0.012, 3.207], [1.805, 3.77, 2.487], [9.371, 0.799, 0.716], [5.077, 6.187, 3.971], [5.328, 0.016, 1.411], [3.567, 5.083, 1.205], [7.812, 9.395, 8.492], [8.05, 6.578, 10.248], [0.92, 9.545, 4.14], [2.282, 6.694, 8.777], [3.344, 1.601, 7.77], [9.331, 5.085, 4.542], [2.513, 6.114, 3.394], [6.373, 9.024, 4.35], [9.093, 8.685, 5.166], [1.367, 0.137, 1.629], [7.574, 7.012, 3.765], [7.703, 2.813, 5.131], [1.001, 6.053, 1.237], [6.947, 0.244, 6.12], [7.958, 1.726, 7.749], [5.563, 0.363, 8.284], [3.467, 5.388, 5.838], [8.408, 4.055, 9.954], [3.353, 9.221, 2.736], [7.325, 1.801, 2.091], [3.34, 2.933, 10.062], [0.841, 9.294, 7.083], [1.011, 3.488, 5.04], [3.018, 7.784, 5.216], [4.955, 4.165, 7.501], [5.628, 7.701, 1.979]], "Sc": [[7.136, 7.548, 8.355], [10.152, 6.968, 0.014], [8.214, 3.87, 3.512], [1.131, 7.907, 5.722]], "Si": [[0.559, 0.332, 0.257], [1.554, 9.739, 8.43], [7.103, 0.338, 7.75], [5.647, 5.231, 8.484], [3.677, 7.68, 9.035], [3.583, 6.415, 4.596], [2.182, 5.275, 2.058], [3.788, 1.528, 4.731], [3.563, 4.023, 6.653], [8.63, 2.29, 6.337], [8.896, 1.307, 2.205], [5.753, 0.055, 5.021], [4.535, 8.856, 1.613], [4.121, 0.195, 7.529], [5.716, 1.408, 2.222], [9.669, 10.117, 4.608], [7.548, 8.044, 4.985], [1.434, 5.495, 7.954], [1.115, 2.771, 3.562], [6.287, 6.494, 2.897], [2.442, 2.438, 8.812], [4.432, 3.833, 0.608], [7.309, 5.091, 0.467], [8.808, 4.528, 8.421], [2.065, 10.183, 3.064], [0.011, 4.622, 5.733]]}}, "structure_relaxed_by_dft": {"cubic_cell_side_angstrom": 10.283, "positions_angstrom": {"N": [[2.329, 1.447, 3.783], [9.415, 3.716, 7.03], [5.259, 1.231, 3.843], [7.016, 5.127, 2.135], [5.771, 4.579, 10.048], [1.369, 1.086, 9.201], [9.801, 2.508, 2.938], [5.109, 6.87, 8.539], [4.251, 0.229, 5.833], [0.807, 5.969, 6.443], [3.206, 9.219, 8.289], [2.24, 3.932, 7.831]], "O": [[7.348, 5.35, 8.044], [7.113, 7.514, 6.388], [3.758, 2.933, 5.505], [0.636, 9.089, 9.787], [9.603, 1.069, 5.649], [4.973, 2.722, 1.658], [10.228, 5.466, 8.842], [3.744, 8.211, 0.318], [8.88, 0.014, 3.178], [1.784, 3.773, 2.49], [9.367, 0.829, 0.688], [5.073, 6.194, 3.988], [5.302, 0.004, 1.404], [3.604, 5.086, 1.274], [7.894, 9.368, 8.423], [8.11, 6.566, 10.263], [0.907, 9.539, 4.135], [2.278, 6.685, 8.786], [3.438, 1.619, 7.824], [9.33, 5.08, 4.541], [2.489, 6.102, 3.452], [6.314, 9.016, 4.314], [9.041, 8.705, 5.143], [1.349, 0.172, 1.64], [7.564, 7.009, 3.748], [7.694, 2.817, 5.148], [1.044, 6.072, 1.266], [6.967, 0.23, 6.079], [7.961, 1.712, 7.74], [5.609, 0.227, 8.252], [3.475, 5.415, 5.881], [8.402, 4.048, 9.961], [3.327, 9.22, 2.742], [7.317, 1.771, 2.079], [3.32, 2.99, 10.069], [0.818, 9.244, 7.11], [1.006, 3.492, 5.045], [3.034, 7.8, 5.241], [4.971, 4.153, 7.509], [5.6, 7.687, 1.976]], "Sc": [[7.127, 7.57, 8.306], [10.175, 6.925, 0.038], [8.192, 3.874, 3.559], [1.151, 7.914, 5.684]], "Si": [[0.558, 0.346, 0.252], [1.546, 9.723, 8.438], [7.149, 0.301, 7.704], [5.658, 5.233, 8.481], [3.68, 7.678, 9.029], [3.591, 6.421, 4.622], [2.207, 5.27, 2.1], [3.785, 1.533, 4.732], [3.587, 4.03, 6.658], [8.629, 2.288, 6.336], [8.892, 1.316, 2.192], [5.75, 0.066, 5.01], [4.513, 8.845, 1.618], [4.146, 0.186, 7.54], [5.708, 1.395, 2.209], [9.643, 10.118, 4.59], [7.502, 8.063, 4.956], [1.443, 5.496, 7.934], [1.092, 2.78, 3.57], [6.272, 6.487, 2.892], [2.472, 2.447, 8.81], [4.447, 3.848, 0.62], [7.31, 5.091, 0.479], [8.8, 4.519, 8.43], [2.055, 10.197, 3.068], [0.014, 4.627, 5.736]]}}, "run_times": ["a learned potential's quench at 7 K/ps in LAMMPS, 4 melts to a run, 4 runs (397 to 402 atoms): 5,108 to 6,185 s each on 4 vCPUs (AMD EPYC).", "a learned potential's quench of 6 small cells in LAMMPS (82 atoms): 358 s on 4 vCPUs (AMD EPYC).", "r²SCAN relaxation, 6 runs (82 atoms): 38 to 91 s each on 16 vCPUs (AMD EPYC, Intel Xeon).", "r²SCAN single point, 6 runs (82 atoms): 8 to 13 s each on 16 vCPUs (AMD EPYC).", "HSE06 single point, 6 runs (82 atoms): 16 to 39 s each on 16 vCPUs (AMD EPYC, Intel Xeon)."]}